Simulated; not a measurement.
{"material": "Cmcm ZrSi(010) on I4/mmm Na₃PaF₈(001)", "family": "metals on semiconductors and insulators", "design": {"substrate": "Na3PaF8", "film": "ZrSi", "fit": 1}, "method": "One abrupt interface between two stoichiometric slabs in vacuum, at 0 K, with the film strained to the substrate. Indices are on the axes of each space group's standard setting. Each crystal was relaxed beforehand in r²SCAN+rVV10 in VASP. The learned potential PET-MAD ranked its faces and endings, and with D3 chose the arrangement, and but for magnetic metals and some other magnets set the film's thinning and inner displacements and each slab's far face, which DFT holds as they are. r²SCAN+rVV10 in our DFT code (PAW, 480 eV, dipole correction) relaxed up to 6 Å on each side of the interface, and the same atoms of each slab alone, for up to three pairs of endings. The values are those of the pair with the highest work of separation less the cost of its two cuts, which is the potential's less what the bare slabs gain in DFT. Band edges are those of the unstrained bulk crystals in HSE06, plus any spin–orbit shift from r²SCAN in VASP, lined up by the atoms' potentials in each slab's middle, and followed to the interface along any field there.", "check_against_measurements": {"summary": "The barriers were compared with published measurements on 249 pairs, whatever face was measured and with a pair's two barriers related by its measured gap, and were 0.45 eV off for electrons and 0.53 for holes (root mean square), with the largest misses on wide gaps. Their differences between two substrates under one metal beat predicting none, though for electrons only narrowly without the gaps of over 5 eV, but those between two metals on one substrate didn't: they were 0.44 eV off against 0.38, though 70% of those measured at 0.2 eV or more had the right sign. The works were compared with those of 62 pairs, mostly from liquid drops on ceramics or glass and then raised by 28% (the median by which the solid metals' calculated surface energies exceed their liquids' measured surface tensions), and were 0.76 J/m² too high on average, most of all on nitrides, SiC and diamond, and their differences were worse than predicting none (1.04 against 0.54 J/m²). The dipole is unchecked. Where two metals' barriers were calculated to differ by 0.65 eV or more, the measured difference was typically a third of that, so a ranking of metals is the calculation's, and may not hold in real contacts. The 25 electron barriers that were calculated at 0.6 eV or less, with 1.5 eV or more for holes, were 0.5 eV too low on average. About a fifth of the library was added after this comparison: most of its magnets, ordered alloys and semimetals, every crystal of over 24 atoms, and those with Pr, Nd or a noble gas. Eleven electron barriers with those metals, seven of them Cr's, were then 0.77 eV off, or 0.43 without Cr on BN, which was 2.2 eV too low. Three more were stopped unfinished.", "properties": {"electron barrier": {"bar": "missed, with an error in a change of substrate of 0.63 eV, against a bar of 0.40 and 1.31 for predicting no change", "least_change_taken_as_resolved": "0.65 eV"}, "hole barrier": {"bar": "missed, with an error in a change of substrate of 0.80 eV, against a bar of 0.40 and 1.71 for predicting no change", "least_change_taken_as_resolved": "0.8 eV"}}, "failed": {"a barrier's change between two metals on one substrate": "an error of 0.44 eV, against a bar of 0.40 and 0.38 for predicting no change", "work of separation": "an error in a change of 1.04 J/m², against a bar of 0.45 and 0.54 for predicting no change"}}, "known_limit": "Against measurements of liquid metals on crystals with a gap, this method's works of separation did worse than predicting no change. They are those of ideal, clean faces, and can be many times the measured ones, above all on diamond, SiC and nitrides.", "warnings": ["Nothing tests how far the two crystals would react in time, or whether this interface could be grown. Other faces, endings or oxygen contents can give very different values."], "caution": "Some of these results are doubtful; see the notes after them.", "substrate": {"formula": "Na3PaF8", "space_group": "I4/mmm", "lattice_lengths_A": [5.366, 5.366, 10.707], "face": "(001)", "cells_in_the_ending": 1, "outer_planes_before_relaxing": "Na, F₄ at 1.4 Å, NaPa at 2.7 Å (the cut goes through a plane of Na₂, and leaves it partly filled, with Na)", "on_the_relaxed_bare_face": "each element's outermost atom lies at a depth of 0.0 Å for Na, 1.0 Å for F and 2.3 Å for Pa", "hse06_gap_eV": 6.31, "r2scan_rvv10_gap_without_spin_orbit_coupling_eV": 4.95, "spin_orbit_coupling_included": true, "bare_ionisation_energy_eV": 7.39, "bare_electron_affinity_eV": 1.08}, "film": {"formula": "ZrSi", "space_group": "Cmcm", "lattice_lengths_A": [3.763, 9.933, 3.751], "face": "(010)", "cells_in_the_ending": 1, "outer_planes_before_relaxing": "Si, Zr at 0.7 Å, Zr at 2.7 Å", "on_the_relaxed_bare_face": "each element's outermost atom lies at a depth of 0.0 Å for Si and 0.5 Å for Zr", "note": "The lattice lengths are the unstrained crystal's, and the bare levels the strained film's.", "bare_work_function_eV": 4.55}, "fit": "2 cells of ZrSi(010) on 1 of Na₃PaF₈(001), with [10-1] along [100], in 28.8 Å² and 72 atoms; the film is strained by +1.2% and +0.8% in the plane and −0.2% along its normal", "values": {"electron_barrier_eV": 2.57, "hole_barrier_eV": 3.74, "work_of_separation_J_per_m2": 0.25, "shortest_distance_across_A": 3.19, "interface_dipole_eV": 0.9}, "standard_errors": {}, "definitions": {"electron_barrier_eV": "The substrate's conduction edge less the Fermi level.", "hole_barrier_eV": "The Fermi level less the substrate's valence edge.", "work_of_separation_J_per_m2": "The energy to part the interface into two relaxed slabs, with the film still strained.", "shortest_distance_across_A": "The shortest distance between an atom of the substrate and one of the film.", "interface_dipole_eV": "How far joining raises the film's levels against the substrate's, from where a common vacuum level puts them."}, "search": ["the learned potential PET-MAD, with D3's dispersion, relaxed 32 placings, and has a work of separation of 0.33 J/m² for this one", "Na₃PaF₈ ends, before relaxing and in one cell of its face, in Na, F₄ at 1.4 Å, NaPa at 2.7 Å (the cut goes through a plane of Na₂, and leaves it partly filled, with Na)", "ZrSi ends, before relaxing and in one cell of its face, in Si, Zr at 0.7 Å, Zr at 2.7 Å"], "other_endings": [], "bonding": "shortest distance across 3.19 Å (Si–Na, the film's atom first); contacts within 1.17 times their covalent radii and 0.7 Å of both atoms' shortest: Si–Na 6.9 per nm² at 3.19 Å, Zr–Na 6.9 per nm² at 3.60–3.61 Å", "structure": {"cell_A": [[5.366, 0.0, 0.0], [0.0, 5.366, 0.0], [0.0, 0.0, 50.4]], "symbols": "Na F F F F Na Pa F F F F Na Na F F F F Na Pa F F F F Na Na F F F F Na Pa F F F F Na Na F F F F Na Pa F F F F Na Si Zr Zr Si Si Zr Zr Si Si Zr Zr Si Si Zr Zr Si Si Zr Zr Si Si Zr Zr Si", "substrate_atoms": 48, "positions_from_the_learned_potential_A": [[5.36, 2.68, 6.98], [4.08, 4.09, 7.99], [1.28, 4.08, 7.99], [1.28, 1.29, 7.99], [4.08, 1.29, 7.99], [2.68, 2.68, 9.32], [5.36, 0.0, 9.28], [1.29, 1.27, 10.57], [4.09, 1.29, 10.57], [4.08, 4.09, 10.57], [1.27, 4.08, 10.57], [2.68, 5.36, 12.0], [0.0, 2.68, 12.01], [1.41, 1.41, 13.42], [3.96, 1.41, 13.42], [3.96, 3.96, 13.42], [1.41, 3.96, 13.42], [0.0, 0.0, 14.7], [2.68, 2.68, 14.7], [3.96, 3.96, 15.97], [1.41, 3.96, 15.97], [1.41, 1.41, 15.97], [3.96, 1.41, 15.97], [0.0, 2.68, 17.37], [2.68, 0.0, 17.37], [4.09, 4.09, 18.78], [1.27, 4.09, 18.78], [1.27, 1.27, 18.78], [4.09, 1.27, 18.78], [2.68, 2.68, 20.05], [0.0, 0.0, 20.05], [1.27, 1.27, 21.32], [4.09, 1.27, 21.32], [4.09, 4.09, 21.32], [1.27, 4.09, 21.32], [2.69, 5.36, 22.76], [0.01, 2.68, 22.76], [1.43, 1.45, 24.11], [3.97, 1.35, 24.26], [3.96, 3.91, 24.11], [1.41, 4.01, 24.22], [0.01, 5.36, 25.44], [2.68, 2.69, 25.48], [3.96, 4.06, 26.65], [1.39, 3.91, 26.81], [1.39, 1.35, 26.66], [3.95, 1.5, 26.85], [2.67, 0.01, 27.76], [1.36, 4.04, 43.42], [1.36, 1.35, 42.92], [1.36, 4.04, 40.73], [1.36, 1.36, 40.14], [2.7, 2.7, 38.58], [0.02, 2.7, 37.92], [2.7, 2.7, 35.83], [0.02, 2.7, 35.17], [1.36, 4.04, 33.61], [1.36, 1.36, 33.03], [1.36, 4.03, 30.83], [1.36, 1.35, 30.33], [4.04, 1.35, 43.42], [4.04, 4.04, 42.92], [4.04, 1.36, 40.73], [4.04, 4.04, 40.14], [0.02, 0.02, 38.58], [2.7, 0.02, 37.92], [0.02, 0.02, 35.83], [2.7, 0.02, 35.17], [4.04, 1.36, 33.6], [4.04, 4.04, 33.03], [4.04, 1.36, 30.83], [4.04, 4.05, 30.33]], "relaxed_positions_A": [[5.36, 2.68, 6.98], [4.08, 4.09, 7.99], [1.28, 4.08, 7.99], [1.28, 1.29, 7.99], [4.08, 1.29, 7.99], [2.68, 2.68, 9.32], [5.36, 0.0, 9.28], [1.29, 1.27, 10.57], [4.09, 1.29, 10.57], [4.08, 4.09, 10.57], [1.27, 4.08, 10.57], [2.68, 5.36, 12.0], [0.0, 2.68, 12.01], [1.41, 1.41, 13.42], [3.96, 1.41, 13.42], [3.96, 3.96, 13.42], [1.41, 3.96, 13.42], [0.0, 0.0, 14.7], [2.68, 2.68, 14.7], [3.96, 3.96, 15.97], [1.41, 3.96, 15.97], [1.41, 1.41, 15.97], [3.96, 1.41, 15.97], [0.0, 2.68, 17.37], [2.68, 0.0, 17.37], [4.09, 4.09, 18.78], [1.27, 4.09, 18.78], [1.27, 1.27, 18.78], [4.09, 1.27, 18.78], [2.68, 2.68, 20.05], [0.0, 0.0, 20.05], [1.27, 1.27, 21.32], [4.09, 1.27, 21.32], [4.09, 4.09, 21.32], [1.27, 4.09, 21.32], [2.68, 5.37, 22.75], [0.0, 2.68, 22.74], [1.44, 1.49, 24.09], [3.97, 1.35, 24.27], [3.94, 3.89, 24.09], [1.41, 4.03, 24.26], [0.0, 5.37, 25.43], [2.69, 2.69, 25.46], [3.96, 4.06, 26.6], [1.43, 3.85, 26.86], [1.41, 1.32, 26.61], [3.94, 1.54, 26.86], [2.68, 0.01, 27.7], [1.35, 4.04, 43.4], [1.35, 1.35, 42.9], [1.36, 4.04, 40.71], [1.35, 1.36, 40.12], [2.7, 2.7, 38.56], [0.01, 2.7, 37.9], [2.7, 2.7, 35.81], [0.01, 2.7, 35.15], [1.36, 4.04, 33.56], [1.36, 1.36, 32.99], [1.36, 4.04, 30.77], [1.35, 1.36, 30.26], [4.04, 1.35, 43.4], [4.04, 4.04, 42.9], [4.04, 1.36, 40.71], [4.04, 4.04, 40.12], [0.01, 0.02, 38.56], [2.7, 0.02, 37.9], [0.02, 0.02, 35.81], [2.7, 0.02, 35.15], [4.04, 1.36, 33.56], [4.04, 4.04, 32.99], [4.04, 1.36, 30.77], [4.05, 4.03, 30.26]], "largest_force_eV_per_A": 0.056}, "notes_on_the_results": {"warnings": ["Na₃PaF₈'s bare levels, and so the dipole, are those of its partly filled plane, and may be far from a real surface's. So may the line-up, where the crystals hardly bond."]}, "run_times": ["structure search with the learned potential PET-MAD and D3 (72 atoms): 169 s on 16 vCPUs (AMD EPYC).", "r²SCAN+rVV10 potentials and edges of a bulk crystal in our DFT code (12 atoms): 8 s on 16 vCPUs (Intel Xeon).", "HSE06 band edges of a bulk crystal in our DFT code (12 atoms): 41 s on 16 vCPUs (AMD EPYC).", "r²SCAN+rVV10 relaxation of a slab in our DFT code, 2 runs (48 to 72 atoms): 185 to 1,206 s each on 16 vCPUs (Intel Xeon).", "r²SCAN+rVV10 single point of a slab in our DFT code, 2 runs (48 to 72 atoms): 167 to 454 s each on 16 vCPUs (Intel Xeon).", "r²SCAN+rVV10 relaxation of a slab in our DFT code (24 atoms): 51 s on 16 vCPUs (Intel Xeon).", "r²SCAN+rVV10 single point of a slab in our DFT code (24 atoms): 32 s on 16 vCPUs (Intel Xeon)."]}